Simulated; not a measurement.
{"formula": "AlPSe4", "space_group": "P-42c", "property": "Bader charges", "method": {"name": "r²SCAN+rVV10, with Bader's analysis of the density", "program": "our DFT code", "known_error": "In our tests on over 100 crystals, our DFT code's and VASP's mean charges of an element differed by 0.01 e in the median, and by about 0.3 e at most, in perchlorates, where our DFT code's match a calculation with all the electrons."}, "notes": ["A Bader charge is not an oxidation state: in a salt it's usually smaller, and in an alloy it also counts how the atoms share the space.", "Our own script averages the atoms' charges, and gives any maximum of the density on a bond between two like atoms of a non-metal or metalloid to those atoms.", "The remaining notes are on the crystal's structure and ground state.", "The gap in r²SCAN+rVV10 is typically 20 to 30% too narrow, by our tests."], "values": {"mean_charges_e": {"Al": 2.23, "P": 0.48, "Se": -0.68}, "mean_basin_volumes_Å3": {"Al": 6.2, "P": 15.1, "Se": 36.0}}, "structure": {"cell": {"a": 6.046, "c": 9.042}, "sites": [["Al", "2a", 0, 0, 0.25], ["P", "2b", 0.5, 0, 0.25], ["Se", "8n", 0.2048, 0.271, 0.6134]], "relaxed_in": "r²SCAN+rVV10", "starting_structure": "a guess, made by putting other elements into another crystal's structure, and relaxing or resizing it with learned potentials"}, "ground_state": {"method": "r²SCAN+rVV10", "program": "our DFT code", "energy_above_hull_meV_per_atom": 0, "magnetic_order": "none"}, "run_times": {"this_property": ["Our DFT code, r²SCAN+rVV10 single point with Bader charges (12 atoms, 108 k-points): 21 s on 4 vCPUs (AMD EPYC)."]}}